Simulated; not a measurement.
{"formula": "Sr11AlSb9", "space_group": "Iba2", "property": "Bader charges", "method": {"name": "r²SCAN+rVV10, with Bader's analysis of the density", "program": "our DFT code", "known_error": "In our tests on over 100 crystals, our DFT code's and VASP's mean charges of an element differed by 0.01 e in the median, and by about 0.3 e at most, in perchlorates, where our DFT code's match a calculation with all the electrons."}, "notes": ["Sites are numbered by element in the order of the structure's list, and are given only where an element's atoms differ by 0.05 e or more.", "A Bader charge is not an oxidation state: in a salt it's usually smaller, and in an alloy it also counts how the atoms share the space.", "Our own script averages the atoms' charges, and gives any maximum of the density on a bond between two like atoms of a non-metal or metalloid to those atoms.", "The values leave out spin–orbit coupling.", "The remaining notes are on the crystal's structure and ground state.", "The gap in r²SCAN+rVV10 is typically 20 to 30% too narrow, by our tests.", "With spin–orbit coupling a gap in r²SCAN+rVV10 is usually too narrow, so it needn't be nearer the real one than the gap without."], "caution": "The crystal's structure or ground state is in some doubt; see the notes after the results.", "values": {"mean_charges_e": {"Sr": 1.38, "Al": 1.31, "Sb": -1.83}, "charges_of_unlike_sites_e": {"Sb1": -2.02, "Sb2": -1.43, "Sb3": -1.92, "Sb4": -1.88, "Sb5": -1.99}, "mean_basin_volumes_Å3": {"Sr": 21.5, "Al": 14.0, "Sb": 51.1}}, "structure": {"cell": {"a": 12.377, "b": 13.069, "c": 17.568}, "sites": [["Sr", "4a", 0, 0, 0], ["Sr", "8c", 0.0731, 0.2761, 0.0221], ["Sr", "8c", 0.094, 0.2732, 0.3397], ["Sr", "8c", 0.1577, 0.1734, 0.6806], ["Sr", "8c", 0.185, 0.4414, 0.8112], ["Sr", "8c", 0.1838, 0.4471, 0.5542], ["Al", "4a", 0, 0, 0.283], ["Sb", "4b", 0, 0.5, 0.4305], ["Sb", "8c", 0.0337, 0.3952, 0.1838], ["Sb", "8c", 0.1249, 0.1115, 0.1807], ["Sb", "8c", 0.138, 0.1313, 0.8655], ["Sb", "8c", 0.1775, 0.1788, 0.4993]], "relaxed_in": "r²SCAN+rVV10", "starting_structure": "a guess, made by putting other elements into another crystal's structure, and relaxing or resizing it with learned potentials"}, "ground_state": {"method": "r²SCAN+rVV10", "program": "our DFT code", "energy_above_hull_meV_per_atom": 0, "magnetic_order": "none"}, "notes_on_the_results": {"notes": ["The remaining notes are on the crystal's structure and ground state.", "The ground state's band edges weren't searched for again with spin–orbit coupling, so its gap with that may be too wide."]}, "run_times": {"this_property": ["Our DFT code, r²SCAN+rVV10 single point with Bader charges (42 atoms, 3×3×3 k-mesh): 88 s on 16 vCPUs (Intel Xeon)."]}}